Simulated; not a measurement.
{"formula": "Y4PdSi3", "space_group": "Pmm2", "property": "magnetic ground state among collinear orders", "method": {"name": "r²SCAN", "program": "dft", "known_error": "On metals with no moment on V to Ni or in an f shell in our tests, it told rightly whether a magnet has a net moment or is an antiferromagnet in 4 of 7, gave moments to 7 of 18 that have no magnetic order, and made weak magnets' moments several times too large. Its competing phases and elements may have used any of our builds. Put on one zero, their energies agreed within 0.13 meV per atom in nine of ten, but about one magnetic run in fifty ended in another state."}, "notes": ["The moments are spins alone, and a site's is that within a sphere whose radius is about 0.4 of its atom's shortest bond.", "A label such as Y2 counts that element's sites, in the structure's order.", "The polarisation is averaged over about 0.1 eV.", "This is the lowest state found from seven collinear starts."], "caution": "Some of these results are doubtful; see the notes after them.", "structure": {"cell": {"a": 3.918, "b": 4.22, "c": 10.762}, "sites": [["Y", "1a", 0, 0, 0], ["Y", "1b", 0, 0.5, 0.4961], ["Y", "1c", 0.5, 0, 0.2799], ["Y", "1d", 0.5, 0.5, 0.7764], ["Pd", "1a", 0, 0, 0.7154], ["Si", "1b", 0, 0.5, 0.2125], ["Si", "1c", 0.5, 0, 0.5597], ["Si", "1d", 0.5, 0.5, 0.0689]], "relaxed_in": "r²SCAN", "starting_structure": "a guess, made by putting other elements into a known structure and scaling its cell"}, "values": {"magnetic_order": "ferromagnetic", "kind_of_order_is_decided_in_this_method": false, "net_moment_μB_per_formula_unit": 0.25, "magnetisation_T": 0.017, "site_moments_μB": {"Y2": 0.05, "Y3": 0.05}, "spin_polarisation_at_fermi_level_percent": 6}, "ground_state": {"method": "r²SCAN", "program": "dft", "energy_above_hull_meV_per_atom": 29}, "notes_on_the_results": {"notes": ["Its moments are too faint for the states to be ranked, so the kind of order isn't decided.", "DFT often gives a metal weak moments that the real one lacks, so this one's may not be real."]}}